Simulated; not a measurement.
{"series": "The cleavage of fcc Cu on (1 0 0), with guests on Cu sites, 1 in 4 cells", "what_changes": "the guest", "about": "These values are gathered from the members' own records, and the series may have further members that aren't given here. A pair of members is compared in the methods that have both. The methods disagree on it if two put it in opposite orders, each by more than any stated margin, and it's otherwise too close to tell if one is within that margin. Signs are counted likewise. A percentage is null where the mean size is within the margin. Agreement between methods doesn't show that they're right.", "quantities": [{"quantity": "the change in the relaxed work of separation, in eV for each guest", "methods_and_checks": ["The work of separation is the energy to part the crystal at a cut, per unit area, and so is the sum of the two new faces' energies. The rigid one moves the two sides apart with no atom relaxed, and the traction is its slope with the opening. The relaxed work's change for each guest is the guest's energy on the new face less that in the crystal, which is the segregation energy in Rice and Wang's theory of embrittlement. A negative one weakens the crystal. The number of guests is fixed, as in a fast fracture, and every cell is neutral. r²SCAN relaxed a member in VASP 6.6.1 (a patched build), and any other functional is a single point on its structures, strained to its own lattice but for HSE06 and r²SCAN+rVV10. On the cases calculated so far, the main method missed its check against published measurements, most of them taken from abstracts or at second hand: against solutes' measured enthalpies of segregation to elements' surfaces, the sign was right in 63 of 69. The size was off by 85% (0.33 eV) at the median of 30, and typically 1.7 times the measured one, and the order was right in 87% of the pairs whose measurements differ by over 30%."], "members": [{"member": "Li", "r2SCAN": -0.64, "PBEsol": -0.64, "RPBE": -0.41, "r2SCAN+rVV10": -0.74}, {"member": "Be", "r2SCAN": 0.06, "PBEsol": 0.07, "RPBE": 0.16, "r2SCAN+rVV10": 0.02}, {"member": "Mg", "r2SCAN": -0.71, "PBEsol": -0.76, "RPBE": -0.43, "r2SCAN+rVV10": -0.82}, {"member": "Al", "r2SCAN": -0.09, "PBEsol": -0.12, "RPBE": 0.05, "r2SCAN+rVV10": -0.17}, {"member": "Si", "r2SCAN": -0.29, "PBEsol": -0.24, "RPBE": -0.16, "r2SCAN+rVV10": -0.33}, {"member": "P", "r2SCAN": -0.87, "PBEsol": -0.74, "RPBE": -0.67, "r2SCAN+rVV10": -0.89}, {"member": "S", "r2SCAN": -1.45, "PBEsol": -1.31, "RPBE": -1.19, "r2SCAN+rVV10": -1.49}, {"member": "Ca", "r2SCAN": -2.68, "PBEsol": -2.58, "RPBE": -2.1, "r2SCAN+rVV10": -2.81}, {"member": "Sc", "r2SCAN": -0.65, "PBEsol": -0.61, "RPBE": -0.28, "r2SCAN+rVV10": -0.73}, {"member": "Ti", "note": "From either of two starts, a single point for PBEsol's value kept under half the moments of the state that it repeats, so it may be another magnetic state's.", "r2SCAN": 0.06, "PBEsol": 0.25, "RPBE": 0.37, "r2SCAN+rVV10": 0.02}, {"member": "Cr", "r2SCAN": -0.14, "PBEsol": 0.11, "RPBE": 0.1, "r2SCAN+rVV10": -0.16}, {"member": "Mn", "r2SCAN": -0.14, "PBEsol": 0.1, "RPBE": 0.1, "r2SCAN+rVV10": -0.17}, {"member": "Ni", "r2SCAN": 0.38, "PBEsol": 0.38, "RPBE": 0.35, "r2SCAN+rVV10": 0.39}, {"member": "Zn", "r2SCAN": -0.29, "PBEsol": -0.29, "RPBE": -0.23, "r2SCAN+rVV10": -0.31}, {"member": "Ga", "r2SCAN": -0.45, "PBEsol": -0.44, "RPBE": -0.34, "r2SCAN+rVV10": -0.48}, {"member": "Ge", "r2SCAN": -0.77, "PBEsol": -0.71, "RPBE": -0.59, "r2SCAN+rVV10": -0.81}, {"member": "As", "r2SCAN": -1.22, "PBEsol": -1.11, "RPBE": -0.94, "r2SCAN+rVV10": -1.24}, {"member": "Se", "r2SCAN": -1.86, "PBEsol": -1.65, "RPBE": -1.47, "r2SCAN+rVV10": -1.91}, {"member": "Y", "r2SCAN": -2.05, "PBEsol": -1.89, "RPBE": -1.37, "r2SCAN+rVV10": -2.17}, {"member": "Zr", "r2SCAN": -0.57, "PBEsol": -0.46, "RPBE": -0.09, "r2SCAN+rVV10": -0.65}, {"member": "Nb", "note": "From either of two starts, a single point for PBEsol's value kept under half the moments of the state that it repeats, so it may be another magnetic state's. From either of two starts, a single point for RPBE's value kept under half the moments of the state that it repeats, so it may be another magnetic state's.", "r2SCAN": 0.12, "PBEsol": 0.22, "RPBE": 0.46, "r2SCAN+rVV10": 0.08}, {"member": "Mo", "note": "From either of two starts, a single point for PBEsol's value kept under half the moments of the state that it repeats, so it may be another magnetic state's.", "r2SCAN": 0.31, "PBEsol": 0.6, "RPBE": 0.62, "r2SCAN+rVV10": 0.3}, {"member": "Ru", "note": "From either of two starts, a single point for PBEsol's value kept under half the moments of the state that it repeats, so it may be another magnetic state's. From either of two starts, a single point for RPBE's value kept under half the moments of the state that it repeats, so it may be another magnetic state's.", "r2SCAN": 0.5, "PBEsol": 0.69, "RPBE": 0.68, "r2SCAN+rVV10": 0.51}, {"member": "Rh", "r2SCAN": 0.37, "PBEsol": 0.42, "RPBE": 0.42, "r2SCAN+rVV10": 0.38}, {"member": "Pd", "r2SCAN": -0.1, "PBEsol": -0.03, "RPBE": -0.03, "r2SCAN+rVV10": -0.09}, {"member": "Ag", "r2SCAN": -0.68, "PBEsol": -0.61, "RPBE": -0.57, "r2SCAN+rVV10": -0.68}, {"member": "Cd", "r2SCAN": -1.06, "PBEsol": -1.02, "RPBE": -0.9, "r2SCAN+rVV10": -1.09}, {"member": "In", "r2SCAN": -1.25, "PBEsol": -1.21, "RPBE": -1.01, "r2SCAN+rVV10": -1.29}, {"member": "Sn", "r2SCAN": -1.51, "PBEsol": -1.43, "RPBE": -1.18, "r2SCAN+rVV10": -1.56}, {"member": "Sb", "r2SCAN": -1.96, "PBEsol": -1.81, "RPBE": -1.52, "r2SCAN+rVV10": -2.01}, {"member": "Te", "r2SCAN": -2.71, "PBEsol": -2.42, "RPBE": -2.12, "r2SCAN+rVV10": -2.75}, {"member": "La", "r2SCAN": -3.5, "PBEsol": -3.21, "RPBE": -2.62, "r2SCAN+rVV10": -3.61}, {"member": "Hf", "r2SCAN": -0.07, "PBEsol": -0.06, "RPBE": 0.25, "r2SCAN+rVV10": -0.12}, {"member": "Ta", "r2SCAN": 0.49, "PBEsol": 0.53, "RPBE": 0.76, "r2SCAN+rVV10": 0.47}, {"member": "W", "note": "From either of two starts, a single point for PBEsol's value kept under half the moments of the state that it repeats, so it may be another magnetic state's.", "r2SCAN": 0.86, "PBEsol": 0.89, "RPBE": 1.05, "r2SCAN+rVV10": 0.86}, {"member": "Os", "note": "From either of two starts, a single point for PBEsol's value kept under half the moments of the state that it repeats, so it may be another magnetic state's.", "r2SCAN": 0.84, "PBEsol": 0.95, "RPBE": 0.96, "r2SCAN+rVV10": 0.86}, {"member": "Ir", "r2SCAN": 0.61, "PBEsol": 0.64, "RPBE": 0.65, "r2SCAN+rVV10": 0.64}], "agreement": {"margin": 0.03, "all methods": {"on_each_member's_sign": {"agree": 30, "disagree": 4, "too_close_to_tell": 3}, "on_each_pair's_order": {"agree": 619, "disagree": 28, "too_close_to_tell": 19}}, "PBEsol against r2SCAN": {"on_each_member's_sign": {"agree": 34, "disagree": 2, "too_close_to_tell": 1}, "on_each_pair's_order": {"agree": 634, "disagree": 12, "too_close_to_tell": 20}, "mean_difference": 0.0976, "mean_absolute_difference_as_percent_of_the_mean_size": 11.7, "mean_absolute_difference_in_changes_between_members_as_percent_of_their_mean_size": 9.1}, "RPBE against r2SCAN": {"on_each_member's_sign": {"agree": 32, "disagree": 4, "too_close_to_tell": 1}, "on_each_pair's_order": {"agree": 630, "disagree": 16, "too_close_to_tell": 20}, "mean_difference": 0.267, "mean_absolute_difference_as_percent_of_the_mean_size": 30.7, "mean_absolute_difference_in_changes_between_members_as_percent_of_their_mean_size": 17.7}, "r2SCAN+rVV10 against r2SCAN": {"on_each_member's_sign": {"agree": 35, "disagree": 0, "too_close_to_tell": 2}, "on_each_pair's_order": {"agree": 647, "disagree": 1, "too_close_to_tell": 18}, "mean_difference": -0.0389, "mean_absolute_difference_as_percent_of_the_mean_size": 5.0, "mean_absolute_difference_in_changes_between_members_as_percent_of_their_mean_size": 3.9}}}, {"quantity": "the change in the peak of the rigid traction, in per cent", "methods_and_checks": ["The work of separation is the energy to part the crystal at a cut, per unit area, and so is the sum of the two new faces' energies. The rigid one moves the two sides apart with no atom relaxed, and the traction is its slope with the opening. The relaxed work's change for each guest is the guest's energy on the new face less that in the crystal, which is the segregation energy in Rice and Wang's theory of embrittlement. A negative one weakens the crystal. The number of guests is fixed, as in a fast fracture, and every cell is neutral. r²SCAN relaxed a member in VASP 6.6.1 (a patched build), and any other functional is a single point on its structures, strained to its own lattice but for HSE06 and r²SCAN+rVV10. On the cases calculated so far, the main method missed its check against published measurements, most of them taken from abstracts or at second hand: against solutes' measured enthalpies of segregation to elements' surfaces, the sign was right in 63 of 69. The size was off by 85% (0.33 eV) at the median of 30, and typically 1.7 times the measured one, and the order was right in 87% of the pairs whose measurements differ by over 30%."], "members": [{"member": "Li", "r2SCAN": -12.0, "PBEsol": -11.7, "RPBE": -10.7, "r2SCAN+rVV10": -11.8}, {"member": "Be", "r2SCAN": 1.5, "PBEsol": 0.4, "RPBE": 4.4, "r2SCAN+rVV10": 0.7}, {"member": "Mg", "r2SCAN": -9.7, "PBEsol": -11.2, "RPBE": -9.3, "r2SCAN+rVV10": -10.0}, {"member": "Al", "r2SCAN": -1.3, "PBEsol": -3.3, "RPBE": 0.2, "r2SCAN+rVV10": -1.7}, {"member": "Si", "r2SCAN": -2.2, "PBEsol": -2.8, "RPBE": -0.9, "r2SCAN+rVV10": -2.7}, {"member": "P", "r2SCAN": -14.2, "PBEsol": -11.6, "RPBE": -12.6, "r2SCAN+rVV10": -13.1}, {"member": "S", "r2SCAN": -26.8, "PBEsol": -22.3, "RPBE": -25.4, "r2SCAN+rVV10": -24.9}, {"member": "Ca", "r2SCAN": -23.2, "PBEsol": -23.8, "RPBE": -24.5, "r2SCAN+rVV10": -22.4}, {"member": "Sc", "r2SCAN": -6.9, "PBEsol": -7.5, "RPBE": -4.8, "r2SCAN+rVV10": -7.2}, {"member": "Ti", "note": "From either of two starts, a single point for PBEsol's value kept under half the moments of the state that it repeats, so it may be another magnetic state's.", "r2SCAN": 0.8, "PBEsol": 1.9, "RPBE": 4.4, "r2SCAN+rVV10": 0.6}, {"member": "Cr", "r2SCAN": -1.8, "PBEsol": 0.8, "RPBE": 0.8, "r2SCAN+rVV10": -1.7}, {"member": "Mn", "r2SCAN": -2.5, "PBEsol": 0.3, "RPBE": 0.5, "r2SCAN+rVV10": -2.4}, {"member": "Ni", "r2SCAN": 7.9, "PBEsol": 7.4, "RPBE": 8.1, "r2SCAN+rVV10": 7.6}, {"member": "Zn", "r2SCAN": -5.3, "PBEsol": -5.7, "RPBE": -5.5, "r2SCAN+rVV10": -4.9}, {"member": "Ga", "r2SCAN": -8.0, "PBEsol": -7.4, "RPBE": -7.1, "r2SCAN+rVV10": -7.5}, {"member": "Ge", "r2SCAN": -11.8, "PBEsol": -10.6, "RPBE": -10.8, "r2SCAN+rVV10": -11.0}, {"member": "As", "r2SCAN": -20.3, "PBEsol": -17.4, "RPBE": -18.7, "r2SCAN+rVV10": -19.1}, {"member": "Se", "r2SCAN": -30.0, "PBEsol": -25.4, "RPBE": -28.3, "r2SCAN+rVV10": -28.2}, {"member": "Y", "r2SCAN": -18.2, "PBEsol": -17.9, "RPBE": -16.1, "r2SCAN+rVV10": -17.7}, {"member": "Zr", "r2SCAN": -3.7, "PBEsol": -4.2, "RPBE": -0.5, "r2SCAN+rVV10": -3.8}, {"member": "Nb", "note": "From either of two starts, a single point for PBEsol's value kept under half the moments of the state that it repeats, so it may be another magnetic state's. From either of two starts, a single point for RPBE's value kept under half the moments of the state that it repeats, so it may be another magnetic state's.", "r2SCAN": 3.6, "PBEsol": 3.7, "RPBE": 8.6, "r2SCAN+rVV10": 3.4}, {"member": "Mo", "note": "From either of two starts, a single point for PBEsol's value kept under half the moments of the state that it repeats, so it may be another magnetic state's.", "r2SCAN": 6.3, "PBEsol": 9.0, "RPBE": 12.5, "r2SCAN+rVV10": 6.4}, {"member": "Ru", "note": "From either of two starts, a single point for PBEsol's value kept under half the moments of the state that it repeats, so it may be another magnetic state's. From either of two starts, a single point for RPBE's value kept under half the moments of the state that it repeats, so it may be another magnetic state's.", "r2SCAN": 10.9, "PBEsol": 12.0, "RPBE": 15.6, "r2SCAN+rVV10": 10.4}, {"member": "Rh", "r2SCAN": 8.3, "PBEsol": 8.8, "RPBE": 11.0, "r2SCAN+rVV10": 8.0}, {"member": "Pd", "r2SCAN": 0.5, "PBEsol": 2.0, "RPBE": 2.0, "r2SCAN+rVV10": 1.1}, {"member": "Ag", "r2SCAN": -8.9, "PBEsol": -6.9, "RPBE": -8.7, "r2SCAN+rVV10": -8.0}, {"member": "Cd", "r2SCAN": -13.5, "PBEsol": -12.6, "RPBE": -13.7, "r2SCAN+rVV10": -12.5}, {"member": "In", "r2SCAN": -15.0, "PBEsol": -14.9, "RPBE": -15.1, "r2SCAN+rVV10": -14.1}, {"member": "Sn", "r2SCAN": -18.5, "PBEsol": -17.2, "RPBE": -17.5, "r2SCAN+rVV10": -17.3}, {"member": "Sb", "r2SCAN": -24.0, "PBEsol": -21.0, "RPBE": -22.6, "r2SCAN+rVV10": -22.4}, {"member": "Te", "r2SCAN": -33.0, "PBEsol": -28.2, "RPBE": -31.4, "r2SCAN+rVV10": -30.9}, {"member": "La", "r2SCAN": -31.9, "PBEsol": -29.6, "RPBE": -30.7, "r2SCAN+rVV10": -30.2}, {"member": "Hf", "r2SCAN": 1.3, "PBEsol": 0.0, "RPBE": 4.3, "r2SCAN+rVV10": 1.1}, {"member": "Ta", "r2SCAN": 8.7, "PBEsol": 7.6, "RPBE": 14.4, "r2SCAN+rVV10": 8.1}, {"member": "W", "note": "From either of two starts, a single point for PBEsol's value kept under half the moments of the state that it repeats, so it may be another magnetic state's.", "r2SCAN": 14.4, "PBEsol": 13.9, "RPBE": 18.9, "r2SCAN+rVV10": 13.8}, {"member": "Os", "note": "From either of two starts, a single point for PBEsol's value kept under half the moments of the state that it repeats, so it may be another magnetic state's.", "r2SCAN": 17.2, "PBEsol": 16.5, "RPBE": 22.0, "r2SCAN+rVV10": 16.2}, {"member": "Ir", "r2SCAN": 13.9, "PBEsol": 14.0, "RPBE": 17.7, "r2SCAN+rVV10": 13.7}], "agreement": {"margin": 1.0, "all methods": {"on_each_member's_sign": {"agree": 28, "disagree": 0, "too_close_to_tell": 9}, "on_each_pair's_order": {"agree": 618, "disagree": 9, "too_close_to_tell": 39}}, "PBEsol against r2SCAN": {"on_each_member's_sign": {"agree": 31, "disagree": 0, "too_close_to_tell": 6}, "on_each_pair's_order": {"agree": 623, "disagree": 5, "too_close_to_tell": 38}, "mean_difference": 0.878, "mean_absolute_difference_as_percent_of_the_mean_size": 12.6, "mean_absolute_difference_in_changes_between_members_as_percent_of_their_mean_size": 12.9}, "RPBE against r2SCAN": {"on_each_member's_sign": {"agree": 30, "disagree": 0, "too_close_to_tell": 7}, "on_each_pair's_order": {"agree": 633, "disagree": 2, "too_close_to_tell": 31}, "mean_difference": 2.11, "mean_absolute_difference_as_percent_of_the_mean_size": 18.6, "mean_absolute_difference_in_changes_between_members_as_percent_of_their_mean_size": 12.8}, "r2SCAN+rVV10 against r2SCAN": {"on_each_member's_sign": {"agree": 34, "disagree": 0, "too_close_to_tell": 3}, "on_each_pair's_order": {"agree": 638, "disagree": 0, "too_close_to_tell": 28}, "mean_difference": 0.351, "mean_absolute_difference_as_percent_of_the_mean_size": 5.9, "mean_absolute_difference_in_changes_between_members_as_percent_of_their_mean_size": 6.1}}}]}